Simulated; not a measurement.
{"title": "Ordered monolayers of R–SO₃H (R = dodecyl) on bare Pt(111)", "method": "Plane-wave PAW DFT in VASP 6.6.1, at 0 K with no vibrations. rev-vdW-DF2 relaxed the structures, and r²SCAN+rVV10, optB88-vdW and BEEF-vdW are single points on those. The three vdW-DFs use VASP's recommended PAW datasets at 500 eV, and r²SCAN+rVV10 harder ones at 600 eV. The single points have real-space projectors, a dipole correction and on a metal a finer mesh of k-points than the relaxations. Smearing is Gaussian, of 0.15 eV on a metal and otherwise 0.03, and energies are extrapolated to none. At each density, rigid molecules with extended chains were packed from random starts, the learned potential PET-MAD-S with D3 relaxed and varied the best of those, and DFT relaxed the lowest few. The free molecule is the lowest of up to four conformers, with its chain extended. Where a layer seemed to lie too high it had a further start, which was built from a like layer with another tail or on a like face, or came from a longer search on the potential.", "known_errors": "This kind of calculation missed our marks against measured monolayers, each of which was compared at its measured density, or else at the one with the lowest energy per molecule. For 33 layers the change of work function was off by 0.5 to 0.6 eV (69 to 87%, by the functional), mostly too negative, which is about as poor as guessing one value. Only 8 of those were measured from a clean face, and there rev-vdW-DF2 was off by 0.4 eV (56%). The tilts of 22 were off by 23° (109%), mostly too large. The thicknesses of 13 were off by 18%, and the densities of 18 by 19%, both mostly too small. The energies are unchecked. A second, harder search of 55 random layers found a packing over 0.1 eV lower for 3 of them, by up to 0.3 eV (16%). It moved their changes of work function, which depend strongly on the packing, by about 0.14 eV (12%) on average, and by up to 1.6 eV. Finer k-points moved 16 layers' energies by at most 0.02 eV (0.3% on average). The layer is a perfect crystal with at most three molecules in its cell, on a flat face. So small a cell can space the heads unevenly, which overstates a layer's crowding. A real layer has disordered chains, domains and pinholes, and may rebuild the face, as thiolates do on Cu, Ag and Au by binding adatoms. The search started from the stated form of the head, with acidic protons free to move, so another form may be lower. No barrier to forming the layer, or to its falling apart, was calculated. The energies leave out the entropy that a gas loses on binding, and any solvent, so they don't by themselves say which density forms. ", "face": {"name": "bare Pt(111)", "made": "The slab was cut from the bulk crystal, with 4 atomic layers. The lowest 2 are held at the bulk's places. It keeps the lattice constants of r²SCAN+rVV10, and was relaxed again in each layer's own cell."}, "molecule": {"formula": "C₁₂H₂₆O₃S", "smiles": "OS(=O)(=O)CCCCCCCCCCCC", "R": "dodecyl"}, "equation": "R–SO₃H → RSO₃* + ½ H₂", "notation": "* marks what is on the face, and a negative energy is downhill from the clean face and the gas. A tilt is from the face's normal, and the thickness runs from the clean face's highest atom to each molecule's highest, both other than H, and is averaged over the cell's molecules. The change of work function is that of the vacuum level over the face, against that under the slab.", "layers": [{"molecules_per_nm²": 5.0, "area_per_molecule_Å²": 20.0, "molecules_in_the_cell": 1, "k_points": "10×10", "energy_of_the_equation_per_molecule_eV": {"rev-vdW-DF2": -1.3, "r²SCAN+rVV10": -1.6, "optB88-vdW": -1.87, "BEEF-vdW": -0.57}, "energy_per_area_in_rev-vdW-DF2_eV_per_nm²": -6.5, "change_of_work_function_eV": {"rev-vdW-DF2": -2.48, "r²SCAN+rVV10": -2.42, "optB88-vdW": -2.43, "BEEF-vdW": -2.25}, "work_function_of_the_clean_slab_eV": {"rev-vdW-DF2": 5.98, "r²SCAN+rVV10": 5.84, "optB88-vdW": 5.99, "BEEF-vdW": 5.92}, "tilt_of_each_tail_degrees": [33], "thickness_Å": 16.0, "gauche_bonds_within_the_cell's_tails": 0, "each_molecule's_bonds_to_the_face_Å": ["O–Pt 2.16, O–Pt 2.21"], "packings_relaxed_with_the_potential": 61, "DFT's_other_packings_above_it_eV_per_molecule": [0.01, 0.01], "notes_on_the_results": {"doubts": ["One of the face's Pt has moved by 1.0 Å under the layer, and the values include that change of the face."]}}, {"molecules_per_nm²": 4.28, "area_per_molecule_Å²": 23.4, "molecules_in_the_cell": 2, "k_points": "4×9", "energy_of_the_equation_per_molecule_eV": {"rev-vdW-DF2": -1.43, "r²SCAN+rVV10": -1.71, "optB88-vdW": -1.99, "BEEF-vdW": -0.83}, "energy_per_area_in_rev-vdW-DF2_eV_per_nm²": -6.1, "change_of_work_function_eV": {"rev-vdW-DF2": -1.49, "r²SCAN+rVV10": -1.42, "optB88-vdW": -1.45, "BEEF-vdW": -1.28}, "work_function_of_the_clean_slab_eV": {"rev-vdW-DF2": 5.99, "r²SCAN+rVV10": 5.84, "optB88-vdW": 6.0, "BEEF-vdW": 5.92}, "tilt_of_each_tail_degrees": [43, 40], "thickness_Å": 14.6, "gauche_bonds_within_the_cell's_tails": 0, "each_molecule's_bonds_to_the_face_Å": ["O–Pt 2.21, O–Pt 2.26, O–Pt 2.36", "O–Pt 2.17, O–Pt 2.17"], "packings_relaxed_with_the_potential": 80, "DFT's_other_packings_above_it_eV_per_molecule": [0.08, 0.1, 0.1], "notes_on_the_results": {"doubts": ["One of the face's Pt has moved by 1.0 Å under the layer, and the values include that change of the face."]}}, {"molecules_per_nm²": 3.75, "area_per_molecule_Å²": 26.7, "molecules_in_the_cell": 1, "k_points": "8×9", "energy_of_the_equation_per_molecule_eV": {"rev-vdW-DF2": -1.4, "r²SCAN+rVV10": -1.59, "optB88-vdW": -1.89, "BEEF-vdW": -0.88}, "energy_per_area_in_rev-vdW-DF2_eV_per_nm²": -5.3, "change_of_work_function_eV": {"rev-vdW-DF2": -0.25, "r²SCAN+rVV10": -0.17, "optB88-vdW": -0.2, "BEEF-vdW": -0.06}, "work_function_of_the_clean_slab_eV": {"rev-vdW-DF2": 5.99, "r²SCAN+rVV10": 5.84, "optB88-vdW": 6.0, "BEEF-vdW": 5.92}, "tilt_of_each_tail_degrees": [47], "thickness_Å": 13.6, "gauche_bonds_within_the_cell's_tails": 0, "each_molecule's_bonds_to_the_face_Å": ["O–Pt 2.13, O–Pt 2.15"], "packings_relaxed_with_the_potential": 80, "DFT's_other_packings_above_it_eV_per_molecule": [0.05, 0.15]}], "between_the_densities": {"molecules_per_nm²_with_the_lowest_energy_per_molecule": {"rev-vdW-DF2": 4.28, "r²SCAN+rVV10": 4.28, "optB88-vdW": 4.28, "BEEF-vdW": 3.75}, "one_density_is_within_0.05_eV_of_the_lowest_in_every_method": true, "energy_of_each_added_molecule_eV": {"from 3.75 to 4.28 per nm²": {"rev-vdW-DF2": -1.6, "r²SCAN+rVV10": -2.5, "optB88-vdW": -2.6, "BEEF-vdW": -0.5}, "from 4.28 to 5.00 per nm²": {"rev-vdW-DF2": -0.5, "r²SCAN+rVV10": -1.0, "optB88-vdW": -1.1, "BEEF-vdW": 1.0}}, "note": "An added molecule's energy is a small difference between two layers, which magnifies their errors several times."}, "structure_of_one_layer": {"molecules_per_nm²": 5.0, "cell_Å": [[-4.163, 2.404, 0.0], [0.0, -4.807, 0.0], [0.0, 0.0, 42.0]], "atoms_Å": ["Pt -1.39 -0.80 1.00 held", "Pt 0.00 -1.60 3.27 held", "Pt -3.10 -0.16 5.58", "Pt -2.24 -1.29 7.89", "Pt -2.78 1.60 1.00 held", "Pt -1.39 0.80 3.27 held", "Pt -4.48 2.22 5.57", "Pt -3.62 -3.71 7.90", "Pt 0.00 -3.21 1.00 held", "Pt -2.78 -1.60 3.27 held", "Pt -1.69 -2.60 5.58", "Pt -5.02 -1.28 7.92", "O 0.52 -1.14 10.06", "S -0.63 -0.38 10.65", "O -1.90 -1.11 10.62", "O -0.72 1.01 10.11", "C -0.11 -0.17 12.34", "C 0.14 -1.50 13.04", "C 0.71 -1.29 14.44", "C 1.01 -2.60 15.17", "C 1.60 -2.38 16.57", "C 1.91 -3.67 17.31", "C 2.51 -3.43 18.70", "C 2.83 -4.71 19.47", "C 3.42 -4.43 20.85", "C 3.74 -5.69 21.66", "C 4.33 -5.39 23.03", "C 4.62 -6.64 23.86", "H 0.80 0.44 12.27", "H -0.91 0.43 12.83", "H 0.83 -2.09 12.42", "H -0.81 -2.07 13.09", "H 0.00 -0.69 15.05", "H 1.63 -0.69 14.38", "H 0.08 -3.20 15.25", "H 1.71 -3.21 14.57", "H 0.90 -1.78 17.17", "H 2.52 -1.78 16.48", "H 2.62 -4.29 16.71", "H 0.99 -4.28 17.41", "H 1.80 -2.82 19.30", "H 3.43 -2.82 18.60", "H 1.91 -5.32 19.58", "H 3.53 -5.33 18.88", "H 2.72 -3.80 21.43", "H 4.34 -3.83 20.74", "H 2.82 -6.30 21.77", "H 4.44 -6.33 21.08", "H 5.26 -4.81 22.91", "H 3.63 -4.74 23.59", "H 5.31 -7.31 23.33", "H 5.06 -6.39 24.83", "H 3.69 -7.21 24.05"]}, "run_times": ["rev-vdW-DF2 relaxation of a molecule in VASP, with the learned potential PET-MAD-S choosing the steps, 3 runs (42 atoms): 428 to 532 s each on 32 vCPUs (AMD EPYC, Intel Xeon).", "single points of a molecule in VASP, in rev-vdW-DF2, optB88-vdW, BEEF-vdW (42 atoms): 502 s on 32 vCPUs (AMD EPYC).", "single points of a molecule in VASP, in r²SCAN+rVV10 (42 atoms): 347 s on 32 vCPUs (AMD EPYC).", "rev-vdW-DF2 relaxation of a molecule in VASP, with the learned potential PET-MAD-S choosing the steps (2 atoms): 160 s on 8 vCPUs (AMD EPYC).", "single points of a molecule in VASP, in rev-vdW-DF2, optB88-vdW, BEEF-vdW (2 atoms): 206 s on 8 vCPUs (AMD EPYC).", "single points of a molecule in VASP, in r²SCAN+rVV10 (2 atoms): 183 s on 8 vCPUs (AMD EPYC).", "search over packings with the learned potential PET-MAD-S and D3, 2 runs (53 to 57 atoms): 330 to 462 s each on 16 vCPUs (AMD EPYC).", "rev-vdW-DF2 relaxation in VASP, with the learned potential PET-MAD-S choosing the steps, 11 runs (53 to 110 atoms): 1,444 to 17,743 s each on 32 vCPUs (AMD EPYC, Intel Xeon).", "rev-vdW-DF2 relaxation in VASP, with the learned potential PET-MAD-S choosing the steps, 7 runs (12 to 28 atoms): 449 to 2,866 s each on 16 vCPUs (AMD EPYC, Intel Xeon).", "single points in VASP, in rev-vdW-DF2, optB88-vdW, BEEF-vdW, 4 runs (53 to 110 atoms): 1,354 to 3,211 s each on 32 vCPUs (AMD EPYC, Intel Xeon).", "single points in VASP, in r²SCAN+rVV10, 6 runs (12 to 110 atoms): 1,917 to 6,415 s each on 32 vCPUs (AMD EPYC, Intel Xeon).", "single points in VASP, in rev-vdW-DF2, with spin, 3 runs (53 to 110 atoms): 694 to 2,167 s each on 32 vCPUs (AMD EPYC, Intel Xeon).", "single points in VASP, in rev-vdW-DF2, optB88-vdW, BEEF-vdW, 4 runs (12 to 28 atoms): 1,531 to 2,132 s each on 16 vCPUs (AMD EPYC).", "search over packings with the learned potential PET-MAD-S and D3 (110 atoms): 501 s on 32 vCPUs (AMD EPYC)."]}